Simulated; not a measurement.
{"material": "a (110) superlattice of perovskite BaTiO₃ and BaZrO₃, with 1 and 1 planes of cations in turn, stress-free", "wanted": "its energy against competing phases", "series": ["a (110) superlattice of perovskite BaTiO₃ and another oxide, with 1 and 1 planes of cations in turn, stress-free: that oxide changes", "a (hkl) superlattice of perovskite BaTiO₃ and BaZrO₃, with 1 and 1 planes of cations in turn, stress-free: the layers' plane changes", "a (110) superlattice of perovskite BaTiO₃ and BaZrO₃, stress-free: the number of planes of each changes"], "method": "Plane-wave PAW DFT in VASP 6.6.1 (a patched build, r10), at 0 K and without spin, in a neutral periodic cell, Ba₈Ti₄Zr₄O₂₄. It has a cutoff of 600 eV, mostly the GW potentials, a correction for Pulay stress, and 8 k-points, moved a quarter of a step off Γ. The learned potential PET-MAD searched for distortions from 34 shaken starts, and PBEsol relaxed its lowest 2 minima and went on from the lowest. Each functional relaxed the atoms and the lattice itself, and went on downhill wherever a vibration at Γ was unstable, alone or with a strain, whose stiffness was taken from the learned potential. So only distortions with this cell's period were tried. Each other phase has its own search and relaxations, in a cell and on a k-mesh of its own. HSE06's energies are for the r²SCAN+rVV10 structures, as PBEsol's on a fine k-mesh plus the hybrid's change from it on a coarse one.", "definitions": "A formula unit is that of the undoped host, BaTiO₃, with its share of any added or missing atoms. Energies have no zero-point or thermal part, and no surfaces. A cell's framework is the bonds of the cations on Ti's sites, up to 1.3 times each one's mean length. The cell counts as its phase while it keeps most of the ideal framework's bonds, gains few others, and keeps roughly its shape, so it may be tilted, distorted, or rebuilt around a dopant. Coordinations are Hoppe's effective ones. Other compounds of these elements, which weren't tried, may lie lower.", "known_errors": ["These energies have no check against measurements for such oxides.", "No superlattice has a check against measurements.", "In four cases, finer k-meshes moved these energies by up to 1.5 meV per formula unit (6% of that difference), and HSE06's by up to 4 meV (1% of that one).", "The learned potential slightly favours polar forms. Of the first 135 cells that were searched again from another seed, two ended lower, by 1 and 4 meV per formula unit. "], "a_formula_unit_could_split_into": {"perovskite BaTiO₃": 0.5, "perovskite BaZrO₃": 0.5}, "its energy over the compounds into which it could split, in meV per formula unit": {"r²SCAN+rVV10": 1.2, "PBEsol": 5.7, "LDA": 14.4, "HSE06": -7.0, "methods_agree_on_the_sign": "no"}, "each_phase_in_r²SCAN+rVV10": {"perovskite": {"space_group": "P4mm", "a_b_c_A": [4.066, 4.066, 4.181], "volume_per_formula_unit_A3": 69.13, "mean_bond_A_and_coordination": {"Ba": [2.899, 11.9], "Zr": [2.097, 6.0], "Ti": [1.935, 5.0]}, "framework's_bonds": {"ideal": 48, "lost": 0, "new": 0}, "largest_shift_from_an_ideal_site_A": 0.21, "HSE06_gap_eV": 3.97}, "perovskite BaTiO₃": {"space_group": "R3m", "a_b_c_A": [4.005, 4.005, 4.007], "volume_per_formula_unit_A3": 64.27, "mean_bond_A_and_coordination": {"Ba": [2.829, 11.9], "Ti": [1.952, 5.1]}, "framework's_bonds": {"ideal": 24, "lost": 0, "new": 0}, "largest_shift_from_an_ideal_site_A": 0.19, "HSE06_gap_eV": 3.87}, "perovskite BaZrO₃": {"space_group": "I4/mcm", "a_b_c_A": [4.192, 4.197, 4.192], "volume_per_formula_unit_A3": 73.77, "mean_bond_A_and_coordination": {"Ba": [2.96, 11.9], "Zr": [2.098, 6.0]}, "framework's_bonds": {"ideal": 24, "lost": 0, "new": 0}, "largest_shift_from_an_ideal_site_A": 0.1, "HSE06_gap_eV": 4.75}}, "run_times": ["a search with the learned potential PET-MAD, 3 runs (20 to 40 atoms): 70 to 175 s each on 16 vCPUs (AMD EPYC, Intel Xeon).", "PBEsol relaxation in VASP, 3 runs (40 atoms): 307 to 333 s each on 32 vCPUs (AMD EPYC, Intel Xeon).", "PBEsol forces on displaced atoms in VASP (40 atoms): 2,336 s on 32 vCPUs (AMD EPYC).", "r²SCAN+rVV10 relaxation in VASP (40 atoms): 1,353 s on 32 vCPUs (AMD EPYC).", "PBEsol permittivity and Born charges by perturbation theory in VASP, 2 runs (40 atoms): 2,160 to 2,534 s each on 32 vCPUs (AMD EPYC).", "r²SCAN+rVV10 forces on displaced atoms in VASP, 2 runs (40 atoms): 1,119 to 1,171 s each on 32 vCPUs (AMD EPYC).", "r²SCAN+rVV10 relaxation under constant forces in VASP (40 atoms): 1,716 s on 32 vCPUs (AMD EPYC).", "r²SCAN+rVV10 levels on a fine mesh in VASP (40 atoms): 1,234 s on 32 vCPUs (AMD EPYC).", "PBEsol relaxation under constant forces in VASP (40 atoms): 329 s on 32 vCPUs (AMD EPYC).", "PBEsol levels on a fine mesh in VASP, 2 runs (40 atoms): 712 to 738 s each on 32 vCPUs (AMD EPYC).", "LDA relaxation in VASP (40 atoms): 390 s on 32 vCPUs (Intel Xeon).", "LDA forces on displaced atoms in VASP (40 atoms): 399 s on 32 vCPUs (Intel Xeon).", "LDA permittivity and Born charges by perturbation theory in VASP (40 atoms): 1,339 s on 32 vCPUs (AMD EPYC).", "LDA relaxation under constant forces in VASP (40 atoms): 678 s on 32 vCPUs (AMD EPYC).", "LDA levels on a fine mesh in VASP (40 atoms): 500 s on 32 vCPUs (AMD EPYC).", "HSE06 single point in VASP, 3 runs (20 to 40 atoms): 317 to 1,188 s each on 32 vCPUs (AMD EPYC).", "dielectric-dependent hybrid single point in VASP (40 atoms): 829 s on 32 vCPUs (AMD EPYC).", "PBEsol relaxation in VASP, 8 runs (20 atoms): 161 to 1,376 s each on 16 vCPUs (AMD EPYC, Intel Xeon).", "PBEsol forces on displaced atoms in VASP, 3 runs (20 atoms): 767 to 1,087 s each on 16 vCPUs (AMD EPYC).", "r²SCAN+rVV10 relaxation in VASP, 3 runs (20 atoms): 628 to 1,271 s each on 16 vCPUs (AMD EPYC, Intel Xeon).", "PBEsol permittivity and Born charges by perturbation theory in VASP, 2 runs (20 atoms): 784 to 1,120 s each on 16 vCPUs (AMD EPYC, Intel Xeon).", "r²SCAN+rVV10 forces on displaced atoms in VASP, 4 runs (20 atoms): 716 to 1,099 s each on 16 vCPUs (AMD EPYC).", "LDA relaxation in VASP, 2 runs (20 atoms): 174 to 296 s each on 16 vCPUs (AMD EPYC, Intel Xeon).", "LDA forces on displaced atoms in VASP, 2 runs (20 atoms): 508 to 547 s each on 16 vCPUs (AMD EPYC).", "PBEsol levels on a fine mesh in VASP, 2 runs (20 atoms): 147 to 291 s each on 16 vCPUs (AMD EPYC, Intel Xeon)."]}